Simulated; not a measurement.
{"series": "Adsorption of the monoaminosilanes on Si(111), with one Cl on each top Si atom", "what_changes": "the amino group", "about": "These values are gathered from the members' own records, and the series may have further members that aren't given here. A pair of members is compared in the methods that have both. The methods disagree on it if two put it in opposite orders, each by more than any stated margin, and it's otherwise too close to tell if one is within that margin. Signs are counted likewise. A percentage is null where the mean size is within the margin. Agreement between methods doesn't show that they're right.", "quantities": [{"quantity": "adsorption energy, in eV", "methods_and_checks": ["Plane-wave PAW DFT, with one adsorbate in a periodic slab's cell. A learned potential proposed the poses, r²SCAN+rVV10 relaxed the best, and the other functionals took its lowest structure, which they relaxed again on metals and left as it was elsewhere, so another form may be lower in them. Each value is for the lowest structure found in which the adsorbate stays whole, counted from the clean slab and the free adsorbate, and is negative for binding. A member that reacted in every start, or in effect in its lowest structure, is missing. Reactions weren't searched for and no barrier was calculated, so a member with no remark on a lower product may be only metastable too. Members can also differ in their cell, as each one's coverage shows, and unlike surfaces in their slab's thickness and in how fully they're ended."], "members": [{"member": "SiH3(NMe2)", "note": "0.9 per nm²; no bond to the surface; its class is unchecked against measurements", "r²SCAN+rVV10": -0.34, "rev-vdW-DF2": -0.34, "RPBE-D3": -0.32, "HSE06-D3": -0.38, "ωB97M-V": -0.37}, {"member": "SiH3(NiPr2)", "note": "0.9 per nm²; no bond to the surface; its class is unchecked against measurements; its own record has a doubt", "r²SCAN+rVV10": -0.43, "rev-vdW-DF2": -0.4, "RPBE-D3": -0.4, "HSE06-D3": -0.46}, {"member": "SiH3(NSi2H6)", "note": "0.9 per nm²; no bond to the surface; its class is unchecked against measurements", "r²SCAN+rVV10": -0.34, "rev-vdW-DF2": -0.35, "RPBE-D3": -0.35, "HSE06-D3": -0.46, "ωB97M-V": -0.42}], "agreement": {"margin": 0.05, "all methods": {"on_each_member's_sign": {"agree": 3, "disagree": 0}, "on_each_pair's_order": {"agree": 1, "disagree": 0, "too_close_to_tell": 2}}, "rev-vdW-DF2 against r²SCAN+rVV10": {"on_each_member's_sign": {"agree": 3, "disagree": 0}, "on_each_pair's_order": {"agree": 1, "disagree": 0, "too_close_to_tell": 2}, "mean_difference": 0.00667, "mean_absolute_difference_as_percent_of_the_mean_size": 3.6, "mean_absolute_difference_in_changes_between_members_as_percent_of_their_mean_size": 44.4}, "RPBE-D3 against r²SCAN+rVV10": {"on_each_member's_sign": {"agree": 3, "disagree": 0}, "on_each_pair's_order": {"agree": 1, "disagree": 0, "too_close_to_tell": 2}, "mean_difference": 0.0133, "mean_absolute_difference_as_percent_of_the_mean_size": 5.4, "mean_absolute_difference_in_changes_between_members_as_percent_of_their_mean_size": 44.4}, "HSE06-D3 against r²SCAN+rVV10": {"on_each_member's_sign": {"agree": 3, "disagree": 0}, "on_each_pair's_order": {"agree": 1, "disagree": 0, "too_close_to_tell": 2}, "mean_difference": -0.0633, "mean_absolute_difference_as_percent_of_the_mean_size": 17.1, "mean_absolute_difference_in_changes_between_members_as_percent_of_their_mean_size": 100.0}, "ωB97M-V against r²SCAN+rVV10": {"on_each_member's_sign": {"agree": 2, "disagree": 0}, "on_each_pair's_order": {"agree": 0, "disagree": 0, "too_close_to_tell": 1}, "mean_difference": -0.055, "mean_absolute_difference_as_percent_of_the_mean_size": 16.2, "mean_absolute_difference_in_changes_between_members_as_percent_of_their_mean_size": null}}}]}